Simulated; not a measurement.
{"property": "segregation of a dopant, solute or vacancy to a planar fault", "host": "GaAs", "host_structure": "zinc-blende", "fault": "antiphase boundary on (1 1 0)", "guest": "Al on a site of Ga, neutral", "series": ["Guests on sites of Ga at the antiphase boundary on (1 1 0) in zinc-blende GaAs"], "definition": "A segregation energy is that of the cell with the guest at a site, less that with it at the reference, 9.1 Å from the fault's middle. A negative one means that the fault binds the guest. The two elements change places across the boundary, so that as built like atoms bond, as many of each. As the clean fault relaxed, its two sides moved 0.3 Å sideways from the ideal structure's. The record is for this charge alone, which needn't be the stable one.", "method": "r²SCAN in VASP 6.6.1, with plane waves and PAW, in a fixed periodic cell of 216 sites, in which the faults lie 18 Å apart and the guest 11.3 Å from its images. The learned potential PET-MAD, which knows no charge, relaxed 20 starts, with the guest or its neighbours pushed off each site. r²SCAN relaxed every atom, from each ideal site, shaken and without symmetry. It took the PAW files As, Ga and Al, and our own optimiser moved the atoms. Any Bader charges are critic2's, on VASP's grid, and any moments are within the PAW spheres. The plane waves had a cutoff of 350 eV, with Gaussian smearing of 0.01 eV, and energies are taken to zero width. The k-mesh was 2×2×1, shifted off Γ. Each final structure was run with and without spin, unless it had closed shells and a gap of over 0.4 eV, and the lower state kept. HSE06 and PBEsol repeated the main sites as single points on r²SCAN's structures, at 350 and 350 eV. The structures were scaled by 1.002 for PBEsol, which brings the pure host to that functional's own volume. HSE06 began from r²SCAN's spin, at the one k-point (¼, ¼, ¼) and with a coarser grid for the orbitals, and its energies add r²SCAN's change from those to its own mesh and grid. There is no spin–orbit coupling, and no vibration or temperature. Neighbours are listed out to 3.00 Å, or to 1.22 times the nearest one's distance if that is more. The clean fault's and the perfect crystal's values are from smaller cells, with their own meshes and cutoffs.", "known_errors": "No segregation energy has been checked against a measurement. Wider or longer cells moved ten guests' energies by 0.003 eV (3%) on average, and at most by 0.019. A search with about three times the starts, and harder shakes, changed one of 32 cases drawn at random by over 0.01 eV: an interstitial H, by 0.08. None of those guests had a lone pair. Any checks and tests that are quoted were made in another program, our DFT code, on like cells. On 33 cases in semiconductors, the two programs' segregation energies differed on average by 0.005 eV (2%) in r²SCAN and 0.004 (2%) in HSE06, and at most by 0.04 of 1.5 eV.", "segregation_energy_on_the_site_nearest_the_fault's_middle_eV": {"r2SCAN": 0.266, "HSE06": 0.247, "PBEsol": 0.235}, "agreement": "The methods agree on the sign. They span 0.031, or 12% of their mean size.", "lowest_site_near_the_fault": {"height_ang": -5.05, "segregation_energy_eV": {"r2SCAN": 0.003, "HSE06": 0.003, "PBEsol": 0.003}}, "sites": [{"height_ang": -0.95, "segregation_energy_eV": {"r2SCAN": 0.266, "HSE06": 0.247, "PBEsol": 0.235}, "r2SCAN": {"without_the_guest": {"neighbours_ang": "1 Ga at 2.415, 1 As at 2.460, 2 As at 2.480"}, "neighbours_ang": "1 As at 2.449, 1 Ga at 2.461, 2 As at 2.473", "move_off_the_site_ang": 0.07, "bader_charge_e": 1.9, "gap_on_a_mesh_that_misses_the_band_edges_eV": 1.37}}, {"height_ang": -3.02, "segregation_energy_eV": {"r2SCAN": 0.011, "HSE06": 0.008, "PBEsol": 0.01}, "r2SCAN": {"without_the_guest": {"neighbours_ang": "2 As at 2.452, 1 As at 2.465, 1 As at 2.487"}, "neighbours_ang": "2 As at 2.449, 1 As at 2.460, 1 As at 2.486", "move_off_the_site_ang": 0.0, "bader_charge_e": 2.0, "gap_on_a_mesh_that_misses_the_band_edges_eV": 1.38}}, {"height_ang": -5.05, "segregation_energy_eV": {"r2SCAN": 0.003, "HSE06": 0.003, "PBEsol": 0.003}, "r2SCAN": {"without_the_guest": {"neighbours_ang": "1 As at 2.446, 1 As at 2.451, 2 As at 2.456"}, "neighbours_ang": "1 As at 2.443, 1 As at 2.448, 2 As at 2.453", "move_off_the_site_ang": 0.0, "bader_charge_e": 2.0, "gap_on_a_mesh_that_misses_the_band_edges_eV": 1.38}}, {"height_ang": -7.03, "segregation_energy_eV": {"r2SCAN": 0.0}, "r2SCAN": {"without_the_guest": {"neighbours_ang": "2 As at 2.455, 2 As at 2.462"}, "neighbours_ang": "2 As at 2.452, 2 As at 2.460", "move_off_the_site_ang": 0.0, "bader_charge_e": 2.0, "gap_on_a_mesh_that_misses_the_band_edges_eV": 1.38}}, {"height_ang": 9.05, "role": "the reference", "stands_at_eV": 0.0, "r2SCAN": {"without_the_guest": {"neighbours_ang": "4 As at 2.454"}, "neighbours_ang": "2 As at 2.449, 2 As at 2.454", "move_off_the_site_ang": 0.0, "bader_charge_e": 2.0, "gap_on_a_mesh_that_misses_the_band_edges_eV": 1.38}}], "relaxation_volume_at_the_reference_from_the_cell's_pressure_r2SCAN_ang3": 0.0, "clean_fault_r2SCAN": {"energy_mJ_per_m2": 497, "expansion_along_the_normal_ang": 0.044, "volume_for_each_site_ang3": 22.86}, "perfect_crystal_r2SCAN": {"space_group": "F-43m (216)", "unstrained_cell_to_which_the_indices_refer": {"a_ang": 5.672, "b_ang": 5.672, "c_ang": 5.672, "alpha": 90.0, "beta": 90.0, "gamma": 90.0}, "bulk_modulus_at_fixed_shape_and_sites_GPa": 74, "unstrained_gap_on_its_own_denser_mesh_eV": 0.98}, "structures_r2SCAN": {"about": "The atoms are those nearest the guest, in Å from it, with z along the fault's normal.", "cell_ang": [[0.0, 11.344, 0.0], [-12.032, 0.0, 0.0], [0.0, 0.0, 36.183]], "at_a_height_of_-0.95_ang": ["Al 0.000 0.000 0.000", "As 0.001 -1.330 -2.056", "Ga 0.001 -1.533 1.925", "As -2.019 1.425 -0.056", "As 2.021 1.424 -0.055", "As -2.002 2.672 2.057", "As 2.006 2.673 2.057", "Ga 2.010 -2.742 -2.017", "Ga -2.007 -2.743 -2.018", "Ga -4.014 -0.049 0.057", "Ga 4.017 -0.049 0.056", "As 0.002 -0.269 4.043", "Ga 0.002 0.075 -4.058", "Ga -2.009 2.940 -2.026", "Ga 2.013 2.940 -2.026", "As 2.002 -3.001 2.059", "As -2.000 -3.002 2.059"], "at_the_reference": ["Al 0.000 0.000 0.000", "As 0.000 1.417 1.996", "As 0.000 1.417 -1.997", "As 2.003 -1.418 0.000", "As -2.003 -1.418 0.000", "Ga 0.000 0.002 3.998", "Ga 0.001 0.002 -4.000", "Ga 4.011 -0.002 -0.001", "Ga -4.011 -0.001 -0.001", "Ga 2.004 2.836 2.013", "Ga 2.007 -2.838 2.011", "Ga 2.005 2.836 -2.013", "Ga -2.005 2.837 -2.013", "Ga -2.005 2.836 2.013", "Ga 2.007 -2.838 -2.011", "Ga -2.006 -2.838 -2.012", "Ga -2.007 -2.838 2.011"]}, "run_times": ["r²SCAN relaxation of the perfect crystal, in VASP (2 atoms): 119 s on 16 vCPUs (AMD EPYC).", "a search of a boundary's structures on the learned potential PET-MAD (36 atoms): 44 s on 16 vCPUs (AMD EPYC).", "r²SCAN relaxation of a fault, with single points of it and of the perfect crystal, in VASP (36 atoms): 2,932 s on 32 vCPUs (AMD EPYC).", "a search of a guest's sites and forms on the learned potential PET-MAD (216 atoms): 94 s on 16 vCPUs (AMD EPYC).", "r²SCAN runs of the wide cell without a guest, in VASP, 2 runs (216 atoms): 420 to 3,442 s each on 32 vCPUs (Intel Xeon).", "r²SCAN relaxation and single point of a guest at one site, in VASP, 5 runs (216 atoms): 1,585 to 2,682 s each on 32 vCPUs (AMD EPYC, Intel Xeon).", "HSE06 single points on r²SCAN's structures, in VASP, 4 runs (216 atoms): 2,665 to 3,655 s each on 32 vCPUs (AMD EPYC, Intel Xeon).", "PBEsol search for the perfect crystal's volume, in VASP (2 atoms): 22 s on 16 vCPUs (Intel Xeon).", "PBEsol single points on r²SCAN's structures, in VASP, 4 runs (216 atoms): 249 to 343 s each on 32 vCPUs (AMD EPYC)."]}